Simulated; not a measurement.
{"reaction": "MoH2Cp2 + Zn(C2H5)2 → MoH(C2H5)Cp2 + ZnH(C2H5)", "what": "Exchange of ligands in the gas: H on Mo changes places with C2H5 on the Zn of Zn(C2H5)2.", "abbreviations": {"Cp": "cyclopentadienyl, C5H5"}, "about": "One reaction of two uncharged molecules in the gas. The first is a precursor for atomic layer or chemical vapour deposition, a fragment of one or the product of its earlier exchanges, and the other a co-reactant, etchant, by-product or radical that it may meet. Such reactions run where doses overlap, and are only analogues of those on a surface. The reaction was listed by rule, so the same pair may react faster in another way, and its molecules may never have been made. Each is taken as a monomer, though some, such as BH3 and many of Al's, dimerise. Formulas show which atoms are joined, and no multiple bonds.", "method": {"program": "PySCF 2.15.1, in Gaussian basis sets with density fitting. Elements beyond Kr have scalar-relativistic core potentials, and lighter ones no relativity.", "search": "The learned potential OrbMol-v2 searched each molecule's shapes, conformers and spins. It sought the path from random guesses with the bonds half made, and by drawing the free molecules together, and followed each saddle down on both sides. Isomers of one complex are taken to interconvert freely.", "structures": "The lowest few forms of each molecule and the lowest path's saddles were relaxed in ωB97X-D3(BJ), in def2-TZVP with def2-SVP on C and H. So were that path's intermediates, and the reactants' complex and the deepest one where the potential binds them by over 34 kJ/mol, in one whole spin. That functional also gave the harmonic vibrations (by finite differences), the dipoles, the Mayer bond orders and the Hirshfeld charges, whose free atoms are spherical, spin-restricted Hartree–Fock ones.", "energies": "Single points on those structures in def2-TZVPD, with no counterpoise correction. ωB97M-V is the main method, and each molecule has the spin that is lowest in it. Open shells are unrestricted, and so is a singlet saddle, pair's complex or molecule with a partly filled d shell, where ωB97X-D3(BJ) finds that lower. Those states were tested for stability only in that functional, from which the others start. The d⁰ molecules of Cr, Ru and Os were tested too, unless a doubt says otherwise, but are taken as open shells only where all four functionals prefer that by 8 kJ/mol or more, since exact exchange favours it. Other singlet molecules are restricted and untested. r²SCAN has no exact exchange, and usually puts barriers too low. Spin–orbit coupling is left out, but for the levels of free O, OH and halogen atoms, which are from separate first-order PBE0 runs in our DFT code.", "thermal_terms": "Ideal gases at 1 bar, of rigid rotors with unscaled harmonic vibrations, each in one conformer. The entropy of modes under about 100 cm⁻¹ is damped by Grimme's formula. All the methods share these terms.", "rates": "Transition-state theory from the free reactants over each saddle, with Eckart's tunnelling. That is in series with their meeting, as hard spheres 5 Å across, and with the products' parting, by detailed balance with such a meeting (or for a single product, with its falling apart at kT/h). They're forward rates, in the limit of high pressure, with any complex in a steady state. An error of 10 kJ/mol changes one eightfold at 300 °C. The shared entropies' error can be tenfold too, and isn't in the spread."}, "known_errors": ["Against measurements on small molecules, ωB97M-V missed three of our five marks. Its reaction enthalpies are off by 7 kJ/mol on average (8%) in 27 cases with no transition metal, which passed, and by 20 (24%) in 14 with one, which missed. Its 16 rates of abstraction are off threefold on average, which passed. Its 12 other rates are off twentyfold, and their changes between like cases by 106%, which missed. The worst are its only two of transition metals: Ti(NMe2)4 with NH3 is ten million times too slow, for no known reason, and Fe(CO)4 with H2, which changes spin, 20,000 times too fast. Its 20 activation energies are off by 7 kJ/mol (42%), which missed. In that order CCSD(T), which lacks that Ti case, is off by 6%, 16%, elevenfold, eightfold and 21%. Four more cases have no calculated rate. Nearly all the rates are of silanes and germanes, and none is of Mo, W, Ru, Rh or Ir, nor of an exchange between centres, a silylation, an addition to an oxo or a transfer of O.", "In 47 random cases with a rate, most of them small, a separate search from other random starts gave one over ten times higher in 1 (2%), by 300,000 times, and over ten times lower in 2.", "DFT refines only the potential's lowest saddle for a stage, unless that fails. "], "molecules": {"MoH2Cp2": {"spin": "singlet", "reacting_bonds": ["Mo–H 1.67 Å, order 0.84"], "charges_e": ["Mo +0.35"], "dipole_D": 1.38, "symmetry_number": 2}, "Zn(C2H5)2": {"spin": "singlet", "reacting_bonds": ["Zn–C 1.96 Å, order 0.97"], "charges_e": ["Zn +0.48"], "dipole_D": 0.13, "symmetry_number": 2}, "MoH(C2H5)Cp2": {"spin": "singlet", "reacting_bonds": ["Mo–C 2.24 Å, order 0.94"], "charges_e": ["Mo +0.42"], "dipole_D": 1.76, "symmetry_number": 1}, "ZnH(C2H5)": {"spin": "singlet", "reacting_bonds": ["Zn–H 1.54 Å, order 0.94"], "charges_e": ["Zn +0.41"], "dipole_D": 0.54, "symmetry_number": 1}}, "reaction_enthalpy_at_298_K_kJ_mol": {"ωB97M-V": 46.0, "PW6B95-D3(BJ)": 44.9, "PBE0-D3(BJ)": 51.4, "r²SCAN-D4": 48.3, "range": "6.5 kJ/mol, 14% of their mean size", "signs": "agree"}, "of_which_zero_point_kJ_mol": 0.9, "reaction_entropy_at_298_K_J_mol_K": -21.7, "ωB97M-V_reaction_free_energy_at_1_bar_kJ_mol": {"100 °C": 53.5, "200 °C": 54.7, "300 °C": 55.8, "400 °C": 56.7}, "paths": [{"whole_spin": "singlet", "tries": 224, "path": "The lowest found. A lower one may exist.", "stages": [{"saddle_between": "the reactants' complex and an intermediate with both the old and the new bonds, by descents in DFT", "imaginary_mode_cm-1": "185i", "enthalpy_over_the_free_reactants_at_298_K_kJ_mol": {"ωB97M-V": 154.6, "PW6B95-D3(BJ)": 144.0, "PBE0-D3(BJ)": 148.6, "r²SCAN-D4": 138.0, "range": "16.6 kJ/mol, 11% of their mean size", "signs": "agree"}, "of_which_zero_point_kJ_mol": 3.1, "entropy_at_298_K_J_mol_K": -198.7, "parting": ["Mo–H 1.73 Å, order 0.72", "Zn–C 2.05 Å, order 0.79"], "forming": ["Mo–C 2.93 Å, order 0.19", "Zn–H 1.91 Å, order 0.24"], "other_bonds_between_the_two": ["Mo–Zn 2.73 Å, order 0.25"], "charge_on_the_first_reactants_atoms_e": 0.1, "structure_Å": "Mo 0.00 0.00 0.00; C -2.32 0.09 -0.33; H -2.77 0.36 -1.28; C -1.92 -1.22 0.06; H -2.06 -2.12 -0.53; C -1.35 -1.14 1.38; H -1.01 -1.98 1.99; C -1.40 0.23 1.77; H -1.09 0.62 2.74; C -1.99 0.99 0.72; H -2.16 2.06 0.72; C 2.51 -0.57 -1.58; H 3.20 0.01 -2.19; C 1.65 -1.53 -2.00; H 1.50 -1.88 -3.02; C 0.87 -1.99 -0.82; H 0.25 -2.89 -0.85; C 1.52 -1.49 0.36; H 1.53 -1.93 1.35; C 2.29 -0.37 -0.12; H 2.96 0.20 0.51; H 0.69 0.46 1.41; H 0.39 1.68 0.08; Zn 1.25 1.80 -1.62; C -0.41 1.20 -2.64; H -1.32 1.61 -2.18; H -0.12 1.99 -3.37; C -0.74 -0.05 -3.48; H -1.08 -0.90 -2.86; H -1.53 0.16 -4.23; H 0.14 -0.40 -4.03; C 2.78 3.05 -1.72; H 2.38 4.08 -1.64; H 3.24 3.00 -2.72; C 3.86 2.83 -0.65; H 4.66 3.59 -0.69; H 4.34 1.85 -0.75; H 3.43 2.87 0.37"}], "lowest_complexes_found": [{"what": "the reactants' complex", "enthalpy_over_the_free_reactants_at_298_K_kJ_mol": {"ωB97M-V": -44.0, "PW6B95-D3(BJ)": -45.2, "PBE0-D3(BJ)": -41.9, "r²SCAN-D4": -41.3, "range": "3.9 kJ/mol, 9% of their mean size", "signs": "agree"}, "entropy_at_298_K_J_mol_K": -189.8, "parting": ["Mo–H 1.69 Å, order 0.75", "Zn–C 2.00 Å, order 0.93"], "forming": ["Mo–C 4.17 Å, order 0.00", "Zn–H 2.06 Å, order 0.14"], "other_bonds_between_the_two": ["Mo–Zn 3.00 Å, order 0.24", "H–Zn 2.06 Å, order 0.14"], "charge_on_the_first_reactants_atoms_e": 0.25}]}], "rates": {"°C": [100, 200, 300, 400], "log10_rate_constant_cm3_per_molecule_and_s": {"ωB97M-V": [-38.5, -33.8, -30.7, -28.5], "PW6B95-D3(BJ)": [-37.0, -32.6, -29.7, -27.6], "PBE0-D3(BJ)": [-37.6, -33.1, -30.1, -28.0], "r²SCAN-D4": [-36.2, -31.9, -29.2, -27.2], "range": [2.3, 1.9, 1.5, 1.3]}, "ωB97M-V_log10_chance_per_collision": [-28.9, -24.2, -21.2, -19.0], "ωB97M-V_limited_at_300_°C_by": "a saddle", "ωB97M-V_tunnelling_factor_at_the_highest_saddle": [1.0, 1.0, 1.0, 1.0]}, "doubts": ["Some of these results are doubtful; see the notes after them."], "notes_on_the_results": {"doubts": ["On the potential the singlet saddle's descent towards the products stops in a strained form, about 98 kJ/mol over them. The way between the two wasn't sought, so the barrier may be higher.", "In DFT the singlet path stops at an intermediate, and the rest of the way wasn't followed, so a higher saddle may have been missed."]}, "run_times": ["search over shapes, conformers and spins, with the learned potential OrbMol-v2, 3 runs (9 to 23 atoms): 17 to 127 s each on 4 vCPUs (AMD EPYC, Intel Xeon).", "ωB97X-D3(BJ) relaxations and vibrations, and single points in four functionals, in PySCF, 3 runs (15 to 29 atoms): 303 to 7,831 s each on 8 vCPUs (AMD EPYC).", "search over shapes, conformers and spins, with the learned potential OrbMol-v2 (29 atoms): 158 s on 16 vCPUs (Intel Xeon).", "ωB97X-D3(BJ) relaxations and vibrations, and single points in four functionals, in PySCF (9 atoms): 127 s on 4 vCPUs (AMD EPYC).", "search for a reaction's path, with the learned potential OrbMol-v2, 2 runs (38 atoms): 2,866 to 3,561 s each on 16 vCPUs (AMD EPYC).", "ωB97X-D3(BJ) saddle search and vibrations, and single points in four functionals, in PySCF (38 atoms): 16,998 s on 16 vCPUs (Intel Xeon).", "ωB97X-D3(BJ) relaxation of a complex, its vibrations, and single points in four functionals, in PySCF (38 atoms): 10,022 s on 16 vCPUs (Intel Xeon)."]}